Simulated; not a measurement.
{"material": "amorphous Ge₂₂Si₁₀S₆₈", "family": "chalcogenide glasses", "design": {"Ge": 22, "As": 0, "Sb": 0, "Si": 10, "Ga": 0, "chalcogens": {"S": 100}}, "nominal_atomic_percent": {"Ge": 22, "Si": 10, "S": 68.0}, "method": "One small cell of this glass, which a learned potential quenched from the melt. r²SCAN-D3 in the DFT code relaxed the atoms without spin, in a cell whose volume the potential had set, and HSE06 was run on the result. A gap lies between a cell's highest filled and lowest empty levels at Γ. The gap without tail states leaves about four orbitals per hundred atoms out of each band. The formation energy is from the elements' crystals, with no correction. The quench is many orders of magnitude faster than any real melt's, and the glass has no hydrogen or pores, so a deposited film may be denser or lighter. This composition may crystallise or unmix when it is really melted. In tests r²SCAN-D3 lowered the potential's resting cells by 20 to 75 meV/atom, so the potential's structures are approximate.", "check_against_measurements": "None of these values has been checked against measurements.", "atoms_in_the_cell": {"Ge": 18, "S": 55, "Si": 8}, "shows_crystalline_order": false, "formation_energy_ev_per_atom": -0.357, "r2scan_gap_ev": 0.842, "r2scan_gap_without_tail_states_ev": 2.193, "hse06_gap_ev": 1.341, "hse06_gap_without_tail_states_ev": 2.91, "relaxation": {"converged": true, "steps": 16, "energy_change_ev": -2.385, "largest_force_left_ev_per_angstrom": 0.049}, "structure_from_the_learned_potential": {"cubic_cell_side_angstrom": 13.683, "positions_angstrom": {"Ge": [[5.968, 1.824, 2.764], [7.21, 12.918, 7.635], [1.45, 1.577, 1.182], [5.244, 7.961, 11.544], [3.08, 0.202, 3.062], [0.014, 3.408, 12.348], [6.85, 4.915, 7.069], [0.937, 5.287, 8.103], [2.737, 3.099, 10.169], [10.283, 13.036, 12.081], [5.788, 12.631, 4.448], [12.471, 8.177, 5.118], [9.55, 2.709, 7.649], [3.757, 13.394, 9.383], [12.74, 11.069, 6.939], [11.308, 0.418, 6.816], [10.776, 4.119, 10.375], [4.228, 5.982, 8.929]], "S": [[1.862, 3.751, 1.638], [8.415, 5.486, 5.579], [11.227, 11.046, 13.012], [3.088, 11.393, 10.145], [6.626, 5.759, 2.525], [7.784, 10.017, 13.472], [5.928, 13.613, 9.466], [1.538, 3.116, 8.31], [10.514, 4.639, 8.237], [0.758, 11.63, 5.624], [6.055, 9.712, 10.188], [4.741, 3.91, 9.633], [10.362, 7.756, 4.475], [13.434, 1.11, 6.577], [8.613, 13.369, 0.011], [0.245, 6.475, 4.927], [12.856, 9.632, 3.465], [13.671, 1.344, 13.238], [10.351, 0.92, 8.771], [2.945, 1.035, 10.993], [12.518, 8.879, 7.242], [0.883, 0.604, 3.119], [4.089, 9.498, 12.857], [7.768, 2.684, 3.758], [9.057, 2.951, 11.223], [3.309, 0.369, 0.835], [7.137, 5.478, 12.795], [10.533, 5.85, 11.775], [13.65, 6.186, 9.723], [6.57, 13.372, 2.485], [7.375, 2.987, 8.083], [3.658, 12.01, 4.08], [2.023, 4.277, 11.925], [10.179, 1.956, 5.645], [3.308, 7.282, 10.435], [4.096, 1.982, 3.957], [5.3, 4.459, 5.516], [5.55, 12.506, 12.477], [8.68, 11.944, 10.734], [5.727, 2.848, 0.789], [10.839, 11.997, 6.215], [6.301, 6.66, 8.341], [6.091, 0.475, 6.014], [13.588, 12.101, 8.751], [2.817, 6.193, 7.204], [13.204, 5.138, 6.28], [9.686, 10.884, 2.615], [6.282, 10.812, 7.095], [6.811, 10.741, 5.111], [2.946, 0.072, 7.312], [12.788, 4.862, 0.151], [13.592, 4.283, 1.942], [10.552, 8.235, 0.988], [9.242, 3.896, 0.922], [12.602, 2.88, 10.485]], "Si": [[4.743, 10.841, 11.385], [10.862, 9.11, 2.905], [7.61, 11.943, 12.53], [7.175, 4.418, 0.944], [7.01, 4.583, 4.26], [9.776, 10.187, 0.575], [9.038, 4.563, 12.592], [0.922, 13.101, 7.165]]}}, "structure_relaxed_by_dft": {"cubic_cell_side_angstrom": 13.683, "positions_angstrom": {"Ge": [[6.007, 1.677, 2.609], [6.137, 12.674, 7.571], [1.306, 1.445, 1.327], [5.225, 8.047, 11.392], [3.073, 13.669, 2.971], [13.47, 3.316, 12.547], [6.916, 4.768, 6.971], [1.262, 5.567, 7.97], [2.595, 3.248, 10.325], [10.427, 13.273, 11.902], [5.887, 12.474, 4.261], [12.394, 8.323, 5.078], [9.586, 2.685, 7.557], [3.482, 13.361, 9.69], [12.68, 11.075, 6.962], [11.387, 0.504, 6.739], [10.62, 4.008, 10.431], [4.324, 5.818, 8.805]], "S": [[1.549, 3.584, 2.033], [8.495, 5.362, 5.51], [11.457, 11.275, 12.743], [2.889, 11.495, 10.704], [6.592, 5.723, 2.485], [8.075, 10.124, 13.403], [5.758, 13.471, 9.54], [1.33, 3.414, 8.517], [10.47, 4.601, 8.297], [0.859, 11.55, 5.831], [5.961, 9.869, 10.214], [4.675, 3.85, 9.803], [10.308, 8.12, 4.355], [13.516, 1.131, 6.674], [8.776, 13.571, 13.622], [0.11, 6.581, 4.922], [13.08, 9.656, 3.464], [13.423, 1.282, 13.462], [10.307, 0.899, 8.664], [2.664, 1.164, 11.101], [12.353, 8.926, 7.247], [0.883, 0.228, 3.177], [4.163, 9.333, 12.943], [7.73, 2.585, 3.683], [8.904, 2.859, 11.233], [3.191, 0.332, 0.771], [6.951, 5.392, 12.768], [10.373, 5.803, 11.719], [1.162, 7.173, 9.532], [6.769, 13.255, 2.4], [7.391, 2.811, 7.917], [3.782, 11.816, 3.968], [1.812, 4.236, 12.161], [10.386, 2.117, 5.556], [3.084, 6.913, 10.387], [4.155, 1.752, 3.867], [5.327, 4.441, 5.442], [5.672, 12.513, 12.633], [8.672, 12.208, 10.608], [5.774, 2.709, 0.667], [10.899, 12.106, 6.089], [6.417, 6.458, 8.362], [6.211, 0.339, 5.918], [13.36, 12.105, 8.857], [3.165, 6.051, 6.94], [13.238, 5.428, 6.522], [10.09, 11.201, 2.389], [6.286, 10.573, 6.954], [7.085, 10.749, 5.046], [2.873, 0.009, 7.578], [12.695, 4.861, 0.302], [13.21, 3.928, 2.069], [10.85, 8.424, 0.873], [9.207, 3.891, 0.896], [12.499, 2.866, 10.611]], "Si": [[4.754, 10.885, 11.638], [11.047, 9.36, 2.753], [7.812, 12.078, 12.513], [7.129, 4.351, 0.939], [7.027, 4.527, 4.178], [10.098, 10.395, 0.355], [8.888, 4.521, 12.568], [0.845, 13.056, 7.334]]}}, "run_times": ["a learned potential's quench at 0.5 K/ps in LAMMPS, 4 melts to a run, 4 runs (400 atoms): 4,484 to 4,574 s each on 4 vCPUs (Intel Xeon).", "a learned potential's quench of 6 small cells in LAMMPS (81 atoms): 156 s on 4 vCPUs (Intel Xeon).", "r²SCAN-D3 relaxation, 6 runs (79 to 81 atoms): 50 to 421 s each on 16 vCPUs (AMD EPYC, Intel Xeon).", "r²SCAN-D3 single point, 6 runs (79 to 81 atoms): 6 to 12 s each on 16 vCPUs (AMD EPYC, Intel Xeon).", "HSE06 single point, 6 runs (79 to 81 atoms): 27 to 36 s each on 16 vCPUs (AMD EPYC)."]}